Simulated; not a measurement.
{"formula": "Gd4Zr3O12", "space_group": "P-1", "property": "core-level binding energy in X-ray photoemission", "of": {"line": "O 1s"}, "method": {"name": "HSE06 without the valence electrons' spin–orbit coupling, with a core electron taken out of one atom in a supercell of 152 atoms, and the valence electrons relaxed (ΔSCF)", "program": "dft", "known_error": "In our tests without moments, this calculation in HSE06 missed 25 measured lines of B to Ti by 0.45 eV on average, mostly on the low side."}, "notes": ["The spins were started in the crystal's antiferromagnetic order.", "The hole leaves the supercell charged. The DFT code adds 0.33 eV for its periodic images, with the electrons' permittivity of 4.7 to 4.9 that it gives in PBEsol.", "Counted from the valence band's top, an energy tells as much of that top as of the atom's charge, and a spectrum that is counted from the Fermi level would lie higher.", "The sites of O are numbered as the structure lists them, and a value without a site is the mean over its atoms.", "The energies are the calculation's own, with no measured line to set their scale. In the supercell, the DFT code's search for a lower state of the electrons was off. Satellites, vibrations and surfaces are left out.", "The remaining notes are on the crystal's structure and ground state.", "The gap in r²SCAN is typically 20 to 30% too narrow, by our tests.", "r²SCAN can choose the wrong magnetic order, or give one to a crystal that really has none."], "caution": "The crystal's structure or ground state is in some doubt; see the notes after the results.", "values": {"binding_energy_from_the_valence_band_top_eV": 526.1, "binding_energy_from_the_valence_band_top_by_site_eV": {"O1": 525.93, "O2": 526.25, "O3": 526.31, "O4": 526.03, "O5": 526.02, "O6": 526.07}, "counted_from": "the valence band's top"}, "structure": {"cell": {"a": 6.37, "b": 6.435, "c": 6.637, "alpha": 99.89, "beta": 98.14, "gamma": 99.84}, "sites": [["Gd", "2i", 0.3005, 0.1345, 0.6091], ["Gd", "2i", 0.3849, 0.6997, 0.8665], ["Zr", "1a", 0, 0, 0], ["Zr", "2i", 0.1525, 0.601, 0.3321], ["O", "2i", 0.0153, 0.6805, 0.8766], ["O", "2i", 0.0785, 0.9069, 0.2991], ["O", "2i", 0.1688, 0.4316, 0.5743], ["O", "2i", 0.312, 0.0637, 0.9406], ["O", "2i", 0.4077, 0.8094, 0.5629], ["O", "2i", 0.4126, 0.5841, 0.1814]], "relaxed_in": "r²SCAN", "starting_structure": "a guess, made by putting other elements into another crystal's structure, and relaxing or resizing it with learned potentials"}, "ground_state": {"method": "r²SCAN", "program": "dft", "energy_above_hull_meV_per_atom": 0, "magnetic_order": "antiferromagnetic", "kind_of_order_is_decided_in_this_method": false}, "notes_on_the_results": {"notes": ["The same calculation in plain r²SCAN gives a mean of 527.61 eV. Part of that difference is the core's own, and alike in all of the element's crystals.", "The remaining notes are on the crystal's structure and ground state.", "Learned potentials relaxed some other structures of this formula and put them higher, and DFT didn't calculate them, so one may still be lower.", "The magnetic order is undecided, since the lowest states are too close to rank with confidence."]}, "run_times": {"this_property": ["HSE06 single point (38 atoms, 12 k-points, spin-polarised): 82 s on 16 vCPUs (AMD EPYC).", "PBEsol DFPT permittivity and Born charges with their ground state (38 atoms, 24 k-points, further k-points of its own for the field's response, spin-polarised): 2.9 min on 16 vCPUs (AMD EPYC).", "pydefect, image-charge correction: 2 s on 4 vCPUs (AMD EPYC).", "HSE06 ΔSCF core-level binding energy from a ground state and a core-hole run, 6 runs (152 atoms, 4 k-points, spin-polarised): 3.6 to 5.5 h each on 32 vCPUs, summing to 27 h.", "r²SCAN single point (38 atoms, 16 k-points, spin-polarised): 23 s on 16 vCPUs (AMD EPYC).", "r²SCAN ΔSCF core-level binding energy from a ground state and a core-hole run, 6 runs (152 atoms, 4 k-points, spin-polarised): 16 to 22 min each on 16 vCPUs (AMD EPYC), summing to 1.8 h.", "Together these used 905 vCPU-hours."]}}